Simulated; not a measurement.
{"property": "segregation of a dopant, solute or vacancy to a planar fault", "host": "GaP", "host_structure": "zinc-blende", "fault": "intrinsic stacking fault on (1 1 1)", "guest": "C on a site of P, at a charge of −1", "series": ["Guests on sites of P at the intrinsic stacking fault on (1 1 1) in zinc-blende GaP"], "definition": "A segregation energy is that of the cell with the guest at a site, less that with it at the reference, 12.2 Å from the fault's middle. A negative one means that the fault binds the guest. The cell has a uniform background of opposite charge, and no free carriers. The record is for this charge alone, which needn't be the stable one. The fault is polar: in r²SCAN an electron's potential energy steps by −0.003 eV across it, as the height rises towards the cation face. So a negative guest lies 0.003 eV higher anywhere below the fault, until free carriers screen the step. Its energies are shifted to count from the crystal on the other side, with the repeated cell's own field taken out. Every method takes r²SCAN's step, so they agree more than they otherwise would. ", "method": "r²SCAN in VASP 6.6.1, with plane waves and PAW, in a fixed periodic cell of 192 sites, in which the faults lie 25 Å apart and the guest 13.4 Å from its images. The learned potential PET-MAD, which knows no charge, relaxed 24 starts, with the guest or its neighbours pushed off each site. r²SCAN relaxed every atom, from each ideal site, shaken and without symmetry. It took the PAW files P, Ga and C, and our own optimiser moved the atoms. Any Bader charges are critic2's, on VASP's grid, and any moments are within the PAW spheres. The plane waves had a cutoff of 500 eV, with Gaussian smearing of 0.01 eV, and energies are taken to zero width. The k-mesh was 2×2×1, shifted off Γ. Each final structure was run with and without spin, unless it had closed shells and a gap of over 0.4 eV, and the lower state kept. HSE06 and PBEsol repeated the main sites as single points on r²SCAN's structures, at 500 and 500 eV. The structures were scaled by 1.001 for PBEsol, which brings the pure host to that functional's own volume. HSE06 began from r²SCAN's spin, at the one k-point (¼, ¼, ¼) and with a coarser grid for the orbitals, and its energies add r²SCAN's change from those to its own mesh and grid. There is no spin–orbit coupling, and no vibration or temperature. Neighbours are listed out to 2.89 Å, or to 1.22 times the nearest one's distance if that is more. The clean fault's and the perfect crystal's values are from smaller cells, with their own meshes and cutoffs. VASP's warning BRMIX is harmless where it comes from starting a charged cell with neutral atoms' densities.", "known_errors": "No segregation energy has been checked against a measurement. Wider or longer cells moved ten guests' energies by 0.003 eV (3%) on average, and at most by 0.019. A search with about three times the starts, and harder shakes, changed one of 32 cases drawn at random by over 0.01 eV: an interstitial H, by 0.08. None of those guests had a lone pair. Any checks and tests that are quoted were made in another program, our DFT code, on like cells. On 33 cases in semiconductors, the two programs' segregation energies differed on average by 0.005 eV (2%) in r²SCAN and 0.004 (2%) in HSE06, and at most by 0.04 of 1.5 eV.", "segregation_energy_on_the_site_nearest_the_fault's_middle_eV": {"r2SCAN": 0.055, "HSE06": 0.044, "PBEsol": 0.05}, "agreement": "The methods agree on the sign. They span 0.011, or 22% of their mean size.", "lowest_site_near_the_fault": {"height_ang": 5.93, "segregation_energy_eV": {"r2SCAN": 0.003, "HSE06": 0.004, "PBEsol": 0.002}}, "sites": [{"height_ang": -0.4, "segregation_energy_eV": {"r2SCAN": 0.055, "HSE06": 0.044, "PBEsol": 0.05}, "r2SCAN": {"without_the_guest": {"stacking": "hexagonal", "neighbours_ang": "3 Ga at 2.369, 1 Ga at 2.377"}, "neighbours_ang": "3 Ga at 2.038, 1 Ga at 2.043", "move_off_the_site_ang": 0.0, "bader_charge_e": -1.3, "gap_on_a_mesh_that_misses_the_band_edges_eV": 1.99}}, {"height_ang": 2.78, "segregation_energy_eV": {"r2SCAN": 0.04, "HSE06": 0.033, "PBEsol": 0.034}, "r2SCAN": {"without_the_guest": {"stacking": "hexagonal", "neighbours_ang": "3 Ga at 2.368, 1 Ga at 2.377"}, "neighbours_ang": "3 Ga at 2.037, 1 Ga at 2.045", "move_off_the_site_ang": 0.01, "bader_charge_e": -1.3, "gap_on_a_mesh_that_misses_the_band_edges_eV": 2.0}}, {"height_ang": -3.57, "segregation_energy_eV": {"r2SCAN": 0.018}, "r2SCAN": {"without_the_guest": {"stacking": "cubic", "neighbours_ang": "4 Ga at 2.368"}, "neighbours_ang": "2 Ga at 2.036, 2 Ga at 2.039", "move_off_the_site_ang": 0.0, "bader_charge_e": -1.3, "gap_on_a_mesh_that_misses_the_band_edges_eV": 1.99}}, {"height_ang": 5.93, "segregation_energy_eV": {"r2SCAN": 0.003, "HSE06": 0.004, "PBEsol": 0.002}, "r2SCAN": {"without_the_guest": {"stacking": "cubic", "neighbours_ang": "4 Ga at 2.367"}, "neighbours_ang": "4 Ga at 2.037", "move_off_the_site_ang": 0.0, "bader_charge_e": -1.3, "gap_on_a_mesh_that_misses_the_band_edges_eV": 2.0}}, {"height_ang": -9.88, "segregation_energy_eV": {"r2SCAN": 0.003}, "r2SCAN": {"without_the_guest": {"stacking": "cubic", "neighbours_ang": "4 Ga at 2.367"}, "neighbours_ang": "4 Ga at 2.037", "move_off_the_site_ang": 0.0, "bader_charge_e": -1.3, "gap_on_a_mesh_that_misses_the_band_edges_eV": 2.0}}, {"height_ang": 12.24, "role": "the reference", "stands_at_eV": 0.0, "r2SCAN": {"without_the_guest": {"stacking": "cubic", "neighbours_ang": "4 Ga at 2.367"}, "neighbours_ang": "4 Ga at 2.037", "move_off_the_site_ang": 0.0, "bader_charge_e": -1.3, "gap_on_a_mesh_that_misses_the_band_edges_eV": 2.0}}], "clean_fault_r2SCAN": {"energy_mJ_per_m2": 45.1, "expansion_along_the_normal_ang": 0.031, "volume_for_each_site_ang3": 20.44}, "perfect_crystal_r2SCAN": {"space_group": "F-43m (216)", "unstrained_cell_to_which_the_indices_refer": {"a_ang": 5.466, "b_ang": 5.466, "c_ang": 5.466, "alpha": 90.0, "beta": 90.0, "gamma": 90.0}, "bulk_modulus_at_fixed_shape_and_sites_GPa": 91, "unstrained_gap_on_its_own_denser_mesh_eV": 1.9}, "structures_r2SCAN": {"about": "The atoms are those nearest the guest, in Å from it, with z along the fault's normal.", "cell_ang": [[11.596, -6.695, 0.0], [0.0, 13.39, 0.0], [0.0, 0.0, 25.28]], "at_a_height_of_-0.4_ang": ["C 0.000 0.000 0.000", "Ga 1.664 0.961 0.681", "Ga 0.001 -1.921 0.680", "Ga -1.664 0.961 0.681", "Ga 0.000 -0.001 -2.043", "P -1.891 -3.287 0.003", "P 1.901 3.282 0.003", "P 3.793 0.006 0.003", "P -3.793 0.006 0.003", "P 1.892 -3.289 0.002", "P -1.902 3.283 0.003", "P 1.898 1.096 3.103", "P -0.001 -2.192 3.103", "P -1.899 1.096 3.104", "P 1.888 1.090 -3.113", "P -1.888 1.090 -3.113", "P 0.000 -2.181 -3.114", "Ga 0.000 0.000 3.978"], "at_the_reference": ["C 0.000 0.000 0.000", "Ga 0.001 0.001 -2.035", "Ga -1.665 -0.960 0.676", "Ga 0.001 1.922 0.675", "Ga 1.665 -0.960 0.675", "P 0.000 -2.179 -3.095", "P -1.887 1.090 -3.095", "P 1.889 1.091 -3.095", "P -1.903 -1.098 3.085", "P 0.001 2.198 3.084", "P 1.903 -1.097 3.085", "P 1.903 -3.281 0.009", "P 3.794 -0.007 0.009", "P -1.904 -3.281 0.009", "P -3.794 -0.007 0.009", "P -1.890 3.289 0.009", "P 1.891 3.290 0.009"]}, "run_times": ["r²SCAN relaxation of the perfect crystal, in VASP (2 atoms): 101 s on 16 vCPUs (AMD EPYC).", "r²SCAN relaxation of a fault, with single points of it and of the perfect crystal, in VASP, 2 runs (16 to 28 atoms): 379 to 705 s each on 32 vCPUs (AMD EPYC).", "a search of a guest's sites and forms on the learned potential PET-MAD (192 atoms): 113 s on 16 vCPUs (AMD EPYC).", "r²SCAN runs of the wide cell without a guest, in VASP, 2 runs (192 atoms): 783 to 2,044 s each on 32 vCPUs (AMD EPYC).", "r²SCAN relaxation and single point of a guest at one site, in VASP, 6 runs (192 atoms): 2,834 to 3,842 s each on 32 vCPUs (AMD EPYC).", "HSE06 single points on r²SCAN's structures, in VASP, 4 runs (192 atoms): 2,768 to 3,358 s each on 32 vCPUs (AMD EPYC).", "PBEsol search for the perfect crystal's volume, in VASP (2 atoms): 11 s on 16 vCPUs (AMD EPYC).", "PBEsol single points on r²SCAN's structures, in VASP, 4 runs (192 atoms): 380 to 524 s each on 32 vCPUs (AMD EPYC)."]}